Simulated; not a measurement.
{"material": "Pm-3m PdCu₃(100) on P-1 HfZrO₄(001) [baddeleyite (001)]", "family": "metals on semiconductors and insulators", "design": {"substrate": "HfZrO4", "film": "PdCu3", "fit": 1}, "method": "One abrupt interface between two stoichiometric slabs in vacuum, at 0 K, with the film strained to the substrate. Indices are on the axes of each space group's standard setting. Each crystal was relaxed beforehand in r²SCAN+rVV10 in VASP. The learned potential PET-MAD ranked its faces and endings, and with D3 chose the arrangement, and but for magnetic metals and some other magnets set the film's thinning and inner displacements and each slab's far face, which DFT holds as they are. r²SCAN+rVV10 in our DFT code (PAW, 480 eV, dipole correction) relaxed up to 6 Å on each side of the interface, and the same atoms of each slab alone, for up to three pairs of endings. The values are those of the pair with the highest work of separation less the cost of its two cuts, which is the potential's less what the bare slabs gain in DFT. Band edges are those of the unstrained bulk crystals in HSE06, plus any spin–orbit shift from r²SCAN in VASP, lined up by the atoms' potentials in each slab's middle, and followed to the interface along any field there.", "check_against_measurements": {"summary": "The barriers were compared with published measurements on 249 pairs, whatever face was measured and with a pair's two barriers related by its measured gap, and were 0.45 eV off for electrons and 0.53 for holes (root mean square), with the largest misses on wide gaps. Their differences between two substrates under one metal beat predicting none, though for electrons only narrowly without the gaps of over 5 eV, but those between two metals on one substrate didn't: they were 0.44 eV off against 0.38, though 70% of those measured at 0.2 eV or more had the right sign. The works were compared with those of 62 pairs, mostly from liquid drops on ceramics or glass and then raised by 28% (the median by which the solid metals' calculated surface energies exceed their liquids' measured surface tensions), and were 0.76 J/m² too high on average, most of all on nitrides, SiC and diamond, and their differences were worse than predicting none (1.04 against 0.54 J/m²). The dipole is unchecked. Where two metals' barriers were calculated to differ by 0.65 eV or more, the measured difference was typically a third of that, so a ranking of metals is the calculation's, and may not hold in real contacts. The 25 electron barriers that were calculated at 0.6 eV or less, with 1.5 eV or more for holes, were 0.5 eV too low on average. About a fifth of the library was added after this comparison: most of its magnets, ordered alloys and semimetals, every crystal of over 24 atoms, and those with Pr, Nd or a noble gas. Eleven electron barriers with those metals, seven of them Cr's, were then 0.77 eV off, or 0.43 without Cr on BN, which was 2.2 eV too low. Three more were stopped unfinished.", "properties": {"electron barrier": {"bar": "missed, with an error in a change of substrate of 0.63 eV, against a bar of 0.40 and 1.31 for predicting no change", "least_change_taken_as_resolved": "0.65 eV"}, "hole barrier": {"bar": "missed, with an error in a change of substrate of 0.80 eV, against a bar of 0.40 and 1.71 for predicting no change", "least_change_taken_as_resolved": "0.8 eV"}}, "failed": {"a barrier's change between two metals on one substrate": "an error of 0.44 eV, against a bar of 0.40 and 0.38 for predicting no change", "work of separation": "an error in a change of 1.04 J/m², against a bar of 0.45 and 0.54 for predicting no change"}}, "known_limit": "Against measurements of liquid metals on crystals with a gap, this method's works of separation did worse than predicting no change. They are those of ideal, clean faces, and can be many times the measured ones, above all on diamond, SiC and nitrides.", "warnings": ["HfZrO₄ is a small ordered cell, which stands for a crystal whose mixed atoms are usually disordered. Its gap and band edges may differ from a random one's by a few tenths of an eV.", "Nothing tests how far the two crystals would react in time, or whether this interface could be grown. Other faces, endings or oxygen contents can give very different values."], "caution": "Some of these results are doubtful; see the notes after them.", "substrate": {"formula": "HfZrO4", "space_group": "P-1", "lattice_lengths_A": [5.118, 5.194, 5.295], "face": "(001)", "cells_in_the_ending": 1, "outer_planes_before_relaxing": "O, ZrO at 0.8 Å, HfO at 1.6 Å, O₂ at 2.5 Å (the cut goes through a plane of O₂, and leaves it partly filled, with O)", "on_the_relaxed_bare_face": "each element's outermost atom lies at a depth of 0.0 Å for O, 0.9 Å for Zr and 1.2 Å for Hf", "hse06_gap_eV": 5.37, "r2scan_rvv10_gap_without_spin_orbit_coupling_eV": 4.29, "spin_orbit_coupling_included": true, "bare_ionisation_energy_eV": 8.3, "bare_electron_affinity_eV": 2.93}, "film": {"formula": "PdCu3", "space_group": "Pm-3m", "lattice_lengths_A": [3.665, 3.665, 3.665], "face": "(100)", "cells_in_the_ending": 1, "outer_planes_before_relaxing": "PdCu, Cu₂ at 1.8 Å", "on_the_relaxed_bare_face": "each element's outermost atom lies at a depth of 0.0 Å for Pd and 0.2 Å for Cu", "note": "The lattice lengths are the unstrained crystal's, and the bare levels the strained film's.", "bare_work_function_eV": 4.92}, "fit": "2 cells of PdCu₃(100) on 1 of HfZrO₄(001), with [01-1] along [100], in 26.6 Å² and 80 atoms; the film is strained by +0.2% and −1.3% in the plane and +0.8% along its normal", "values": {"electron_barrier_eV": 1.52, "hole_barrier_eV": 3.85, "work_of_separation_J_per_m2": 1.44, "shortest_distance_across_A": 1.94, "interface_dipole_eV": 0.48}, "standard_errors": {"work_of_separation_J_per_m2": 0.01, "electron_barrier_eV": 0.08, "hole_barrier_eV": 0.08, "interface_dipole_eV": 0.12, "shortest_distance_across_A": 0.02}, "definitions": {"electron_barrier_eV": "The substrate's conduction edge less the Fermi level.", "hole_barrier_eV": "The Fermi level less the substrate's valence edge.", "work_of_separation_J_per_m2": "The energy to part the interface into two relaxed slabs, with the film still strained.", "shortest_distance_across_A": "The shortest distance between an atom of the substrate and one of the film.", "interface_dipole_eV": "How far joining raises the film's levels against the substrate's, from where a common vacuum level puts them.", "standard_errors": "Rough allowances for tied endings, a field in a slab, charge in r²SCAN's bands or a semimetal's gap on the k-mesh. They aren't statistical, and leave out the method's own error."}, "search": ["the learned potential PET-MAD, with D3's dispersion, relaxed 32 placings of 4 pairs of endings, and has a work of separation of 1.56 J/m² for this one", "HfZrO₄ ends, before relaxing and in one cell of its face, in O, ZrO at 0.8 Å, HfO at 1.6 Å, O₂ at 2.5 Å (the cut goes through a plane of O₂, and leaves it partly filled, with O)", "PdCu₃ ends, before relaxing and in one cell of its face, in PdCu, Cu₂ at 1.8 Å", "HfZrO₄'s indices are on its ordered cell's axes, and its (001) is the (001) face of its parent baddeleyite"], "other_endings": ["in the same DFT with PdCu₃ ending in Cu₂, PdCu at 1.8 Å, which ranks 0.02 J/m² behind: electron barrier 1.35 eV, hole barrier 4.02 eV, dipole +0.37 eV and work of separation 1.42 J/m², with a bare work function of 4.65 eV for PdCu₃ and Cu–O nearest across (its joined cell's furthest atom, of O, moved 0.33 Å)", "in the same DFT with HfZrO₄ ending in O, HfO at 0.8 Å, ZrO at 1.5 Å, O₂ at 2.5 Å (the cut goes through a plane of O₂, and leaves it partly filled, with O) and PdCu₃ ending in Cu₂, PdCu at 1.8 Å, which ranks 0.07 J/m² behind: electron barrier 1.42 eV, hole barrier 3.95 eV, dipole +0.24 eV and work of separation 1.43 J/m², with a bare ionisation energy of 8.36 eV for HfZrO₄, a bare work function of 4.65 eV for PdCu₃ and Cu–O nearest across (its joined cell's furthest atom, of O, moved 0.29 Å)", "another pair of endings ties with the first, in this ranking or in the potential's alone, so its values could have come first"], "bonding": "shortest distance across 1.94 Å (Cu–O, the film's atom first); contacts within 1.17 times their covalent radii and 0.7 Å of both atoms' shortest: Cu–O 7.5 per nm² at 1.94–2.03 Å, Pd–Zr 3.8 per nm² at 2.81 Å", "structure": {"cell_A": [[5.118, 0.0, 0.0], [0.012, 5.194, 0.0], [0.0, 0.0, 48.0]], "symbols": "O O Zr Hf O O O O Hf Zr O O O O Zr Hf O O O O Hf Zr O O O O Zr Hf O O O O Hf Zr O O O O Zr Hf O O O O Hf Zr O O Cu Cu Pd Cu Cu Cu Pd Cu Cu Cu Pd Cu Cu Cu Pd Cu Cu Cu Pd Cu Cu Cu Pd Cu Cu Cu Pd Cu Cu Cu Pd Cu", "substrate_atoms": 48, "positions_from_the_learned_potential_A": [[2.81, 3.72, 6.58], [5.11, 1.07, 6.92], [1.57, 5.01, 7.47], [3.94, 2.48, 7.76], [0.36, 3.68, 8.24], [2.36, 1.36, 8.64], [2.75, 4.0, 9.15], [4.69, 1.72, 9.68], [1.27, 2.86, 10.06], [3.51, 0.26, 10.44], [0.07, 4.31, 10.81], [1.92, 1.36, 11.4], [2.39, 3.86, 11.71], [4.22, 0.89, 12.4], [0.84, 5.0, 12.67], [3.05, 2.41, 13.1], [4.78, 3.48, 13.38], [1.48, 1.3, 14.08], [1.98, 3.94, 14.3], [3.81, 1.76, 15.0], [0.41, 2.83, 15.28], [2.62, 0.24, 15.7], [4.36, 4.34, 15.98], [1.04, 1.37, 16.69], [1.56, 3.86, 16.91], [3.35, 0.88, 17.62], [5.09, 4.99, 17.9], [2.19, 2.4, 18.32], [3.91, 3.47, 18.6], [0.62, 1.28, 19.3], [1.12, 3.93, 19.52], [2.94, 1.75, 20.22], [4.67, 2.82, 20.5], [1.76, 0.23, 20.93], [3.5, 4.33, 21.2], [0.19, 1.35, 21.92], [0.69, 3.86, 22.2], [2.52, 0.9, 22.83], [4.22, 4.97, 23.13], [1.31, 2.36, 23.54], [3.04, 3.48, 23.88], [4.92, 1.24, 24.49], [0.27, 3.88, 24.92], [2.16, 1.61, 25.41], [3.77, 2.76, 25.75], [1.0, 0.19, 26.17], [2.75, 4.27, 26.6], [4.79, 1.54, 27.02], [1.65, 2.87, 41.42], [4.21, 2.87, 41.42], [0.37, 4.16, 39.64], [0.36, 1.57, 39.63], [1.64, 2.86, 37.8], [4.21, 2.87, 37.8], [0.37, 4.17, 35.98], [0.37, 1.57, 35.98], [1.65, 2.87, 34.14], [4.21, 2.87, 34.14], [0.38, 4.16, 32.31], [0.36, 1.57, 32.3], [1.68, 2.88, 30.48], [4.18, 2.89, 30.5], [0.37, 4.19, 28.67], [0.41, 1.59, 28.82], [4.2, 0.27, 41.42], [1.64, 0.27, 41.42], [2.92, 1.57, 39.64], [2.93, 4.16, 39.63], [4.2, 0.27, 37.8], [1.64, 0.27, 37.8], [2.92, 1.57, 35.98], [2.93, 4.17, 35.98], [4.2, 0.27, 34.14], [1.64, 0.27, 34.14], [2.93, 1.57, 32.33], [2.93, 4.17, 32.33], [4.17, 0.24, 30.49], [1.66, 0.27, 30.49], [2.94, 1.56, 28.67], [2.92, 4.16, 28.6]], "relaxed_positions_A": [[2.81, 3.72, 6.58], [5.11, 1.07, 6.92], [1.57, 5.01, 7.47], [3.94, 2.48, 7.76], [0.36, 3.68, 8.24], [2.36, 1.36, 8.64], [2.75, 4.0, 9.15], [4.69, 1.72, 9.68], [1.27, 2.86, 10.06], [3.51, 0.26, 10.44], [0.07, 4.31, 10.81], [1.92, 1.36, 11.4], [2.39, 3.86, 11.71], [4.22, 0.89, 12.4], [0.84, 5.0, 12.67], [3.05, 2.41, 13.1], [4.78, 3.48, 13.38], [1.48, 1.3, 14.08], [1.98, 3.94, 14.3], [3.81, 1.76, 15.0], [0.41, 2.83, 15.28], [2.62, 0.24, 15.7], [4.36, 4.34, 15.98], [1.04, 1.37, 16.69], [1.56, 3.86, 16.91], [3.35, 0.88, 17.62], [5.09, 4.99, 17.9], [2.19, 2.4, 18.32], [3.91, 3.47, 18.6], [0.62, 1.28, 19.3], [1.12, 3.93, 19.52], [2.94, 1.75, 20.22], [4.67, 2.82, 20.5], [1.76, 0.23, 20.93], [3.5, 4.33, 21.2], [0.2, 1.36, 21.9], [0.69, 3.86, 22.18], [2.51, 0.89, 22.82], [4.22, 4.97, 23.14], [1.32, 2.36, 23.55], [3.05, 3.48, 23.86], [4.93, 1.23, 24.47], [0.28, 3.87, 24.91], [2.17, 1.62, 25.4], [3.78, 2.77, 25.76], [1.01, 0.19, 26.17], [2.76, 4.29, 26.57], [4.81, 1.54, 26.99], [1.63, 2.87, 41.41], [4.19, 2.87, 41.41], [0.35, 4.17, 39.63], [0.35, 1.57, 39.62], [1.63, 2.87, 37.79], [4.19, 2.87, 37.79], [0.35, 4.17, 35.97], [0.35, 1.57, 35.97], [1.63, 2.87, 34.13], [4.19, 2.87, 34.13], [0.36, 4.17, 32.29], [0.35, 1.57, 32.28], [1.67, 2.88, 30.46], [4.17, 2.89, 30.47], [0.36, 4.19, 28.62], [0.41, 1.6, 28.8], [4.18, 0.27, 41.41], [1.62, 0.27, 41.41], [2.91, 1.57, 39.63], [2.91, 4.17, 39.62], [4.18, 0.27, 37.79], [1.62, 0.27, 37.79], [2.91, 1.57, 35.97], [2.91, 4.17, 35.97], [4.18, 0.27, 34.13], [1.62, 0.27, 34.13], [2.91, 1.57, 32.31], [2.92, 4.17, 32.31], [4.17, 0.26, 30.47], [1.65, 0.27, 30.46], [2.93, 1.57, 28.61], [2.91, 4.16, 28.59]], "largest_force_eV_per_A": 0.009}, "notes_on_the_results": {"warnings": ["HfZrO₄'s bare levels, and so the dipole, are those of its partly filled plane, and may be far from a real surface's. So may the line-up, where the crystals hardly bond."]}, "run_times": ["structure search with the learned potential PET-MAD and D3 (80 atoms): 184 s on 16 vCPUs (AMD EPYC).", "r²SCAN+rVV10 potentials and edges of a bulk crystal in our DFT code (12 atoms): 6 s on 16 vCPUs (AMD EPYC).", "HSE06 band edges of a bulk crystal in our DFT code (12 atoms): 9 s on 16 vCPUs (AMD EPYC).", "r²SCAN+rVV10 relaxation of a slab in our DFT code, 7 runs (32 to 80 atoms): 22 to 725 s each on 16 vCPUs (AMD EPYC, Intel Xeon).", "r²SCAN+rVV10 single point of a slab in our DFT code, 7 runs (32 to 80 atoms): 33 to 328 s each on 16 vCPUs (AMD EPYC, Intel Xeon)."]}